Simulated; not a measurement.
{"what": "One Ar atom of 50 eV hits Si(100)-(2×1), with one Cl on each dimer atom, at 30° from the normal, as an ion from a plasma would", "aimed_at": "point 1 of an evenly scattered sequence, travelling at 198° from the x axis", "series": "Other records change one of the energy, the projectile, the angle, the aim and the surface.", "method": "Born–Oppenheimer dynamics on r²SCAN forces from plane-wave PAW DFT in VASP, at a cutoff of 400 eV, with the PAW files Si_GW, H_GW, Cl_h and Ar_GW, the Γ point, Gaussian smearing of 0.08 eV and no dipole correction. Our script moved the atoms by velocity Verlet, with a varying time step. The slab was relaxed in r²SCAN, to forces of 0.03 eV/Å, and starts at rest, with no thermal or zero-point motion. The Ar arrives as a neutral atom with 50 eV far from the surface, and stands for an ion that has been neutralised on its way in. The atoms at the slab's back are on weak springs, with friction and a mass of at least 16 daltons, so that they take up the shock as a deep solid would. Atoms over 6.1 Å to the side of the first contact have a weaker friction, which takes up what would have spread sideways, unless the projectile has touched them or they're off their sites. Spin-polarised states are tried as atoms come loose. They're also tried every 70 steps while a bond is broken. If a trial's state is lower, and the atom or group that gains the moment is loose, that gets the difference back as motion, having been pulled back by too high a state. Otherwise the difference is lost. Whatever comes clear of the slab is taken out of the cell, and its energy is corrected for the rest of its way by calculating it and the slab apart. The run ends 60 fs after the last atom had 1 eV or was on its way out, or at a limit of time or steps. It goes on for up to 510 fs after the hardest collision while a halogen, or a projectile heavier than He, is driven in and most of the energy is potential, since it may then rebound. If a bond has changed, an atom other than H is over 2 Å from its place, or the slab has gained or lost an atom, it's then relaxed with its back held, which is a sudden quench.", "surface": "The slab was cut from the bulk crystal, with 7 atomic layers and an H-capped back. The lowest 2 layers and their H are held. For this impact it was repeated sideways, to 2 times the area and thickened by 2.7 Å of its crystal. The cell is Si₁₄₄Cl₁₆H₃₂, over 236 Å², and 13.6 Å thick. Here only 64 atoms count as its back, and the rest are free.", "known_errors": "This is one trajectory, and no yield or mean. The first collision changes smoothly with the aim and the energy, but what leaves and what damage stays can change wholly with a shift of a few tenths of an Å, as a real surface's vibrations would bring. The surface is undamaged, where one under a plasma is soon disordered. The electrons stay in their ground state, so an ion's neutralisation energy and any heating of the electrons are left out. Along the part of its path that lies no more than 1 Å outside the slab, Lindhard and Scharff's formula puts the projectile's loss to them at 4.0 eV (8% of its energy), which is only a rough guide for so slow an atom. The usual cells' sizes and frictions were tested with the learned potential NEP89 and a ZBL repulsion, on 780 impacts of Ar at 25 to 75 eV on 13 surfaces, against cells of about 800 to 1,500 atoms, which for the amorphous ones were wider but no deeper. The projectile's fate was the same in 97%, and the energy that it kept differed by a mean 0.4% of the impact's. Where either cell lost an atom off its top, both lost as many in about 70%. The counts of broken bonds differed by 28% of their mean. This sort of impact hasn't been checked against measurements.", "depths": "Depths count down from the host's top, which is the highest atom of its own elements in the slab at rest, outside any loose molecule, and are negative above that. Bonds are judged by distance.", "first_atoms_near_the_line_of_flight_in_r²SCAN": [{"atom": "Cl", "depth_Å": -1.94, "off_the_line_by_Å": 1.64, "bonded_to": "1 Si", "its_shortest_bond_Å": 2.06, "Bader_charge_e": -0.74}, {"atom": "Si", "depth_Å": 0.0, "off_the_line_by_Å": 1.67, "bonded_to": "3 Si and 1 Cl", "its_shortest_bond_Å": 2.06, "Bader_charge_e": 0.73}, {"atom": "Si", "depth_Å": 1.21, "off_the_line_by_Å": 1.3, "bonded_to": "4 Si", "its_shortest_bond_Å": 2.35}, {"atom": "Si", "depth_Å": 2.45, "off_the_line_by_Å": 1.69, "bonded_to": "4 Si", "its_shortest_bond_Å": 2.37}], "the_hardest_collision": {"about": "The step with the greatest force on the projectile, before anything had left. Its potential energy counts from the slab at rest and the projectile far away, and is a single point in each method on r²SCAN's structures. ", "fs": 62.4, "depth_Å": 2.7, "nearest_atom": "Si", "distance_Å": 1.51, "r²SCAN_force_eV_per_Å": 34.4, "the_projectile's_kinetic_energy_eV": 11.43, "potential_energy_eV": {"r²SCAN": 22.96, "r²SCAN+rVV10": 22.73, "PBEsol": 21.52, "RPBE": 23.62}, "the_methods'_spread": "2.10 eV, which is 4% of the impact's energy"}, "starting_structure": {"about": "36 atoms at and beneath the first contact, relaxed in r²SCAN. All places are in Cartesian Å, with x and y from the aim, and z from the host's top. The line of flight crosses x = y = 0 at z = 3.93.", "cell": [[10.872, 10.872, 0.0], [-10.872, 10.872, 0.0], [0.0, 0.0, 27.6]], "r²SCAN_gap_on_these_k-points_eV": 1.22, "atoms": ["Cl -2.87 0.03 1.94", "Cl -0.15 2.74 1.94", "Cl -5.59 -2.69 1.94", "Cl -0.13 -2.71 1.93", "Cl 2.59 0.01 1.93", "Si -3.36 0.52 0.00", "Si -0.64 3.23 0.00", "Si 2.08 -4.92 0.00", "Si 4.79 -2.20 0.00", "Si -6.08 -2.20 0.00", "Si 0.37 -3.21 0.00", "Si 3.08 -0.49 0.00", "Si -5.07 2.23 0.00", "Si -2.35 4.94 0.00", "Si -1.56 1.44 -1.21", "Si -4.28 -1.28 -1.21", "Si 1.16 4.16 -1.21", "Si 3.87 -4.00 -1.21", "Si 1.29 -1.41 -1.21", "Si -1.43 -4.13 -1.21", "Si 4.01 1.30 -1.21", "Si -4.15 4.02 -1.21", "Si -0.14 0.01 -2.45", "Si -2.86 -2.70 -2.45", "Si 2.58 2.73 -2.45", "Si -2.85 2.73 -2.69", "Si 2.58 -2.71 -2.69", "Si -5.57 0.01 -2.69", "Si -0.13 -5.43 -2.69", "Si -1.49 -1.35 -3.84", "Si 1.22 1.37 -3.84", "Si -4.21 1.37 -4.02", "Si 1.23 -4.07 -4.02", "Si -1.49 4.08 -4.02", "Si -2.82 -0.02 -5.29", "Si -0.16 -2.68 -5.29"]}, "run_times": ["r²SCAN relaxation in VASP (192 atoms): 1,309 s on 32 vCPUs (AMD EPYC).", "single points of a free atom or molecule in VASP, in several spin states (r²SCAN), 2 runs (1 atoms): 32 to 36 s each on 16 vCPUs (AMD EPYC, Intel Xeon).", "a leg of a r²SCAN trajectory in VASP, 10 runs (193 atoms): 5,060 to 8,230 s each on 32 vCPUs (AMD EPYC, Intel Xeon).", "single points in VASP (r²SCAN, r²SCAN+rVV10, PBEsol, RPBE), 2 runs (192 to 193 atoms): 486 to 635 s each on 32 vCPUs (AMD EPYC).", "single points of a free atom or molecule in VASP, in several spin states (r²SCAN, r²SCAN+rVV10, PBEsol, RPBE) (1 atoms): 54 s on 16 vCPUs (AMD EPYC).", "r²SCAN single point in VASP, with Bader's charges by critic2 (192 atoms): 836 s on 32 vCPUs (Intel Xeon)."]}